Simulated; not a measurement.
{"material": "F-43m BeSe(110) on Pnma MoO₃(100)", "family": "junctions of semiconductors and insulators", "design": {"substrate": "MoO3", "film": "BeSe", "fit": 1}, "method": "One abrupt interface between two stoichiometric slabs in vacuum, at 0 K, with the film strained to the substrate. Indices are on the axes of each space group's standard setting. Each crystal was relaxed beforehand in r²SCAN+rVV10 in VASP. The learned potential PET-MAD ranked its faces and endings, and with D3 chose the arrangement, and but for magnetic metals and some other magnets set the film's thinning and inner displacements and each slab's far face, which DFT holds as they are. r²SCAN+rVV10 in our DFT code (PAW, 480 eV, dipole correction) relaxed up to 6 Å on each side of the interface, and the same atoms of each slab alone, for up to three pairs of endings. The values are those of the pair with the highest work of separation less the cost of its two cuts, which is the potential's less what the bare slabs gain in DFT. Band edges are those of the unstrained bulk crystals in HSE06, plus any spin–orbit shift from r²SCAN in VASP, lined up by the atoms' potentials in each slab's middle, and followed to the interface along any field there.", "check_against_measurements": {"summary": "The valence offsets were compared with published measurements on 103 pairs, whatever face was measured, and the conduction offsets on 40, many of them derived from measured gaps. They were 0.91 and 0.93 eV off (root mean square). Half of the valence offsets were within 0.38 eV, but 19 missed by over 1 eV, and the worst by 3.9 eV. Sorted afterwards, those with a face that is said to be made neutral by a partly filled plane, or with a warning of a field, did no better than predicting no change, and those with a gap of over 6 eV were about 1.2 eV off. The work and the dipole are unchecked. About a fifth of the library was added after this comparison: most of its magnets, ordered alloys and semimetals, every crystal of over 24 atoms, and those with Pr, Nd or a noble gas.", "properties": {"valence offset": {"bar": "missed, with a mean error in a change of 0.92 eV, against a bar of 0.35 and 1.76 for predicting no change", "least_change_taken_as_resolved": "0.95 eV"}, "conduction offset": {"bar": "missed, with a mean error in a change of 0.70 eV, against a bar of 0.35 and 1.42 for predicting no change", "least_change_taken_as_resolved": "0.95 eV"}}}, "known_limit": "Our DFT code often warns that a k-mesh, which is shifted off Γ, lacks the crystal's symmetry. For 107 bulk crystals with that warning, the HSE06 gaps were within 0.1 eV of VASP's. Its effect on the slabs is untested.", "warnings": ["Nothing tests how far the two crystals would react in time, or whether this interface could be grown. Other faces, endings or oxygen contents can give very different values."], "substrate": {"formula": "MoO3", "space_group": "Pnma", "lattice_lengths_A": [13.616, 3.687, 3.901], "face": "(100)", "cells_in_the_ending": 1, "outer_planes_before_relaxing": "O, MoO at 1.8 Å, O at 2.2 Å", "on_the_relaxed_bare_face": "each element's outermost atom lies at a depth of 0.0 Å for O and 1.7 Å for Mo", "hse06_gap_eV": 3.2, "r2scan_rvv10_gap_without_spin_orbit_coupling_eV": 2.25, "spin_orbit_coupling_included": true, "bare_ionisation_energy_eV": 9.57, "bare_electron_affinity_eV": 6.37}, "film": {"formula": "BeSe", "space_group": "F-43m", "lattice_lengths_A": [5.156, 5.156, 5.156], "face": "(110)", "cells_in_the_ending": 1, "outer_planes_before_relaxing": "BeSe, BeSe at 1.8 Å", "on_the_relaxed_bare_face": "each element's outermost atom lies at a depth of 0.0 Å for Se and 0.5 Å for Be", "note": "The lattice lengths are the unstrained crystal's, and the bare levels the strained film's.", "hse06_gap_eV": 3.34, "r2scan_rvv10_gap_without_spin_orbit_coupling_eV": 3.06, "spin_orbit_coupling_included": true, "bare_ionisation_energy_eV": 6.43, "bare_electron_affinity_eV": 3.1}, "fit": "3 cells of BeSe(110) on 4 of MoO₃(100), with [1-10] along [010], in 57.5 Å² and 156 atoms; the film is strained by +1.1% and +0.9% in the plane and −0.3% along its normal", "values": {"valence_offset_eV": 2.69, "conduction_offset_eV": 2.82, "work_of_separation_J_per_m2": 0.51, "shortest_distance_across_A": 1.61, "interface_dipole_eV": -0.45, "alignment": "staggered (type II), with the lower conduction edge in MoO₃ and the higher valence edge in BeSe"}, "standard_errors": {}, "definitions": {"valence_offset_eV": "The film's valence edge less the substrate's.", "conduction_offset_eV": "The film's conduction edge less the substrate's.", "work_of_separation_J_per_m2": "The energy to part the interface into two relaxed slabs, with the film still strained.", "shortest_distance_across_A": "The shortest distance between an atom of the substrate and one of the film.", "interface_dipole_eV": "How far joining raises the film's levels against the substrate's, from where a common vacuum level puts them."}, "search": ["the learned potential PET-MAD, with D3's dispersion, relaxed 32 placings, and has a work of separation of 0.69 J/m² for this one", "MoO₃ ends, before relaxing and in one cell of its face, in O, MoO at 1.8 Å, O at 2.2 Å", "BeSe ends, before relaxing and in one cell of its face, in BeSe, BeSe at 1.8 Å"], "other_endings": [], "bonding": "shortest distance across 1.61 Å (Be–O, the film's atom first); contacts within 1.17 times their covalent radii and 0.7 Å of both atoms' shortest: Be–O 5.2 per nm² at 1.61–1.62 Å", "structure": {"cell_A": [[3.687, 0.0, 0.0], [0.0, 15.606, 0.0], [0.0, 0.0, 51.2]], "symbols": "O Mo O O O O Mo O O Mo O O O O Mo O O Mo O O O O Mo O O Mo O O O O Mo O O Mo O O O O Mo O O Mo O O O O Mo O O Mo O O O O Mo O O Mo O O O O Mo O O Mo O O O O Mo O O Mo O O O O Mo O O Mo O O O O Mo O O Mo O O O O Mo O Be Se Be Se Be Se Be Se Be Se Be Se Be Se Be Se Be Se Be Se Be Se Be Se Be Se Be Se Be Se Be Se Be Se Be Se Be Se Be Se Be Se Be Se Be Se Be Se Be Se Be Se Be Se Be Se Be Se Be Se", "substrate_atoms": 96, "positions_from_the_learned_potential_A": [[0.92, 0.11, 6.68], [0.92, 0.28, 8.34], [0.92, 2.02, 8.55], [2.76, 15.59, 8.88], [0.92, 3.9, 10.72], [2.76, 1.88, 11.02], [2.76, 3.61, 11.24], [2.77, 3.77, 12.91], [0.92, 1.82, 13.5], [0.92, 1.65, 15.17], [0.92, 3.82, 15.39], [2.77, 1.95, 15.7], [0.92, 1.95, 17.52], [2.77, 0.08, 17.83], [2.77, 2.25, 18.05], [2.77, 2.08, 19.72], [0.92, 0.13, 20.31], [0.92, 0.26, 21.97], [0.92, 1.99, 22.26], [2.76, 15.6, 22.63], [0.92, 3.94, 24.56], [2.76, 1.99, 25.06], [2.79, 3.72, 25.1], [2.78, 4.15, 26.79], [0.92, 4.01, 6.68], [0.92, 4.18, 8.34], [0.92, 5.92, 8.55], [2.76, 3.89, 8.88], [0.92, 7.8, 10.72], [2.76, 5.78, 11.02], [2.76, 7.51, 11.24], [2.77, 7.67, 12.91], [0.92, 5.72, 13.5], [0.92, 5.55, 15.17], [0.92, 7.72, 15.39], [2.77, 5.85, 15.7], [0.92, 5.85, 17.52], [2.77, 3.98, 17.83], [2.77, 6.15, 18.05], [2.77, 5.99, 19.72], [0.92, 4.04, 20.31], [0.92, 4.17, 21.97], [0.92, 5.9, 22.22], [2.76, 3.87, 22.58], [0.92, 7.81, 24.23], [2.76, 5.82, 24.76], [2.76, 7.56, 24.74], [2.77, 8.06, 26.34], [0.92, 7.92, 6.68], [0.92, 8.09, 8.34], [0.92, 9.82, 8.55], [2.76, 7.79, 8.88], [0.92, 11.71, 10.72], [2.76, 9.68, 11.02], [2.76, 11.41, 11.24], [2.77, 11.57, 12.91], [0.92, 9.62, 13.5], [0.92, 9.45, 15.17], [0.92, 11.62, 15.39], [2.77, 9.75, 15.7], [0.92, 9.75, 17.52], [2.77, 7.89, 17.83], [2.77, 10.05, 18.05], [2.77, 9.89, 19.72], [0.92, 7.94, 20.31], [0.92, 8.1, 21.96], [0.92, 9.85, 22.19], [2.76, 7.76, 22.47], [0.92, 11.67, 24.54], [2.76, 9.65, 24.24], [2.77, 11.25, 24.84], [2.77, 10.86, 26.53], [0.92, 11.82, 6.68], [0.92, 11.99, 8.34], [0.92, 13.72, 8.55], [2.76, 11.69, 8.88], [0.92, 0.0, 10.72], [2.76, 13.58, 11.02], [2.76, 15.31, 11.24], [2.77, 15.47, 12.91], [0.92, 13.52, 13.5], [0.92, 13.36, 15.17], [0.92, 15.52, 15.39], [2.77, 13.65, 15.7], [0.92, 13.66, 17.52], [2.77, 11.79, 17.83], [2.77, 13.95, 18.05], [2.77, 13.79, 19.72], [0.92, 11.84, 20.31], [0.92, 11.99, 21.96], [0.92, 13.74, 22.24], [2.76, 11.76, 22.57], [0.92, 15.59, 24.54], [2.76, 13.5, 24.83], [2.77, 15.22, 24.99], [2.77, 15.35, 26.71], [0.93, 8.45, 43.98], [2.78, 9.44, 44.52], [2.78, 10.67, 42.66], [0.93, 6.76, 42.6], [0.93, 8.08, 40.78], [2.78, 9.38, 40.8], [2.77, 10.67, 38.98], [0.93, 6.77, 38.98], [0.93, 8.07, 37.17], [2.77, 9.37, 37.17], [2.77, 10.67, 35.35], [0.93, 6.77, 35.35], [0.93, 8.07, 33.53], [2.77, 9.37, 33.53], [2.78, 10.64, 31.61], [0.93, 6.81, 31.7], [0.93, 8.02, 29.72], [2.77, 9.37, 29.71], [2.77, 11.13, 28.12], [0.93, 6.45, 28.13], [0.93, 3.25, 43.98], [2.78, 4.24, 44.52], [2.78, 5.46, 42.66], [0.93, 1.56, 42.6], [0.93, 2.88, 40.78], [2.78, 4.17, 40.8], [2.77, 5.47, 38.98], [0.93, 1.56, 38.98], [0.93, 2.87, 37.17], [2.77, 4.16, 37.17], [2.77, 5.47, 35.35], [0.93, 1.56, 35.35], [0.93, 2.87, 33.53], [2.77, 4.16, 33.53], [2.77, 5.5, 31.71], [0.93, 1.56, 31.8], [0.93, 2.82, 29.95], [2.77, 4.09, 30.01], [2.78, 5.2, 28.06], [0.93, 1.68, 28.14], [0.93, 13.65, 43.98], [2.78, 14.64, 44.52], [2.78, 0.26, 42.66], [0.93, 11.96, 42.6], [0.93, 13.28, 40.78], [2.78, 14.58, 40.8], [2.77, 0.27, 38.98], [0.93, 11.97, 38.98], [0.93, 13.27, 37.17], [2.77, 14.57, 37.17], [2.77, 0.27, 35.35], [0.93, 11.97, 35.35], [0.93, 13.27, 33.53], [2.77, 14.57, 33.53], [2.77, 0.31, 31.75], [0.93, 11.95, 31.73], [0.93, 13.41, 30.01], [2.78, 14.68, 29.97], [2.77, 0.48, 28.17], [0.93, 12.31, 28.2]], "relaxed_positions_A": [[0.92, 0.11, 6.68], [0.92, 0.28, 8.34], [0.92, 2.02, 8.55], [2.76, 15.59, 8.88], [0.92, 3.9, 10.72], [2.76, 1.88, 11.02], [2.76, 3.61, 11.24], [2.77, 3.77, 12.91], [0.92, 1.82, 13.5], [0.92, 1.65, 15.17], [0.92, 3.82, 15.39], [2.77, 1.95, 15.7], [0.92, 1.95, 17.52], [2.77, 0.08, 17.83], [2.77, 2.25, 18.05], [2.77, 2.08, 19.72], [0.92, 0.13, 20.31], [0.92, 0.24, 21.98], [0.92, 2.01, 22.22], [2.77, 15.66, 22.66], [0.92, 3.93, 24.44], [2.77, 1.98, 24.94], [2.77, 3.71, 24.93], [2.77, 4.13, 26.64], [0.92, 4.01, 6.68], [0.92, 4.18, 8.34], [0.92, 5.92, 8.55], [2.76, 3.89, 8.88], [0.92, 7.8, 10.72], [2.76, 5.78, 11.02], [2.76, 7.51, 11.24], [2.77, 7.67, 12.91], [0.92, 5.72, 13.5], [0.92, 5.55, 15.17], [0.92, 7.72, 15.39], [2.77, 5.85, 15.7], [0.92, 5.85, 17.52], [2.77, 3.98, 17.83], [2.77, 6.15, 18.05], [2.77, 5.99, 19.72], [0.92, 4.04, 20.31], [0.92, 4.14, 21.98], [0.92, 5.88, 22.2], [2.77, 3.9, 22.65], [0.92, 7.81, 24.21], [2.77, 5.85, 24.72], [2.77, 7.6, 24.73], [2.77, 8.06, 26.35], [0.92, 7.92, 6.68], [0.92, 8.09, 8.34], [0.92, 9.82, 8.55], [2.76, 7.79, 8.88], [0.92, 11.71, 10.72], [2.76, 9.68, 11.02], [2.76, 11.41, 11.24], [2.77, 11.57, 12.91], [0.92, 9.62, 13.5], [0.92, 9.45, 15.17], [0.92, 11.62, 15.39], [2.77, 9.75, 15.7], [0.92, 9.75, 17.52], [2.77, 7.89, 17.83], [2.77, 10.05, 18.05], [2.77, 9.89, 19.72], [0.92, 7.94, 20.31], [0.92, 8.1, 21.96], [0.92, 9.86, 22.16], [2.77, 7.79, 22.45], [0.92, 11.7, 24.34], [2.77, 9.67, 24.24], [2.77, 11.33, 24.74], [2.77, 11.02, 26.43], [0.92, 11.82, 6.68], [0.92, 11.99, 8.34], [0.92, 13.72, 8.55], [2.76, 11.69, 8.88], [0.92, 0.0, 10.72], [2.76, 13.58, 11.02], [2.76, 15.31, 11.24], [2.77, 15.47, 12.91], [0.92, 13.52, 13.5], [0.92, 13.36, 15.17], [0.92, 15.52, 15.39], [2.77, 13.65, 15.7], [0.92, 13.66, 17.52], [2.77, 11.79, 17.83], [2.77, 13.95, 18.05], [2.77, 13.79, 19.72], [0.92, 11.84, 20.31], [0.92, 12.0, 21.97], [0.92, 13.78, 22.2], [2.77, 11.82, 22.55], [0.92, 15.6, 24.45], [2.77, 13.54, 24.78], [2.77, 15.27, 24.89], [2.77, 15.43, 26.62], [0.93, 8.57, 43.87], [2.77, 9.57, 44.41], [2.77, 10.79, 42.55], [0.93, 6.89, 42.49], [0.93, 8.21, 40.67], [2.77, 9.5, 40.69], [2.77, 10.8, 38.88], [0.93, 6.89, 38.87], [0.92, 8.2, 37.06], [2.77, 9.49, 37.06], [2.77, 10.8, 35.24], [0.93, 6.89, 35.24], [0.92, 8.2, 33.42], [2.77, 9.49, 33.42], [2.77, 10.75, 31.52], [0.92, 6.92, 31.58], [0.92, 8.12, 29.63], [2.77, 9.47, 29.58], [2.77, 11.24, 28.03], [0.92, 6.43, 28.05], [0.93, 3.37, 43.87], [2.77, 4.37, 44.41], [2.77, 5.59, 42.55], [0.93, 1.69, 42.49], [0.93, 3.0, 40.67], [2.77, 4.3, 40.69], [2.77, 5.6, 38.88], [0.93, 1.69, 38.87], [0.92, 3.0, 37.06], [2.77, 4.29, 37.06], [2.77, 5.6, 35.24], [0.93, 1.69, 35.24], [0.92, 3.0, 33.42], [2.77, 4.29, 33.42], [2.77, 5.62, 31.61], [0.92, 1.69, 31.67], [0.92, 2.92, 29.81], [2.77, 4.2, 29.91], [2.77, 5.2, 27.86], [0.92, 1.8, 27.98], [0.93, 13.78, 43.87], [2.77, 14.77, 44.41], [2.77, 0.39, 42.55], [0.93, 12.09, 42.49], [0.93, 13.41, 40.67], [2.77, 14.7, 40.69], [2.77, 0.4, 38.88], [0.93, 12.09, 38.87], [0.92, 13.4, 37.06], [2.77, 14.7, 37.06], [2.77, 0.4, 35.24], [0.93, 12.09, 35.24], [0.92, 13.4, 33.42], [2.77, 14.7, 33.42], [2.77, 0.42, 31.64], [0.92, 12.07, 31.61], [0.92, 13.52, 29.9], [2.77, 14.79, 29.86], [2.77, 0.56, 28.06], [0.92, 12.46, 28.05]], "largest_force_eV_per_A": 0.026}, "run_times": ["structure search with the learned potential PET-MAD and D3 (156 atoms): 421 s on 16 vCPUs (AMD EPYC).", "r²SCAN+rVV10 potentials and edges of a bulk crystal in our DFT code, 2 runs (2 to 16 atoms): 5 to 6 s each on 16 vCPUs (AMD EPYC, Intel Xeon).", "HSE06 band edges of a bulk crystal in our DFT code, 2 runs (2 to 16 atoms): 9 to 13 s each on 16 vCPUs (AMD EPYC, Intel Xeon).", "r²SCAN+rVV10 relaxation of a slab in our DFT code, 3 runs (60 to 156 atoms): 71 to 1,360 s each on 16 vCPUs (AMD EPYC, Intel Xeon).", "r²SCAN+rVV10 single point of a slab in our DFT code, 3 runs (60 to 156 atoms): 28 to 159 s each on 16 vCPUs (AMD EPYC, Intel Xeon)."]}